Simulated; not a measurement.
{"formula": "Nb2MoSb", "space_group": "Ama2", "property": "orbital make-up of the electronic states", "method": {"name": "r²SCAN, with Löwdin's projections of the states", "program": "our DFT code", "known_error": "In our tests on 61 crystals, our DFT code and VASP agreed within 0.05 eV on a centre and 1 point on a share nine times in ten, but another choice of orbitals often changes a share by 10 to 60% of itself, and typically moves a centre by 0.1 eV, or by 0.3 for an early metal's d and 0.7 for a metal's p."}, "notes": ["Our DFT code projects the states on free atoms' orbitals, made orthogonal by Löwdin's method, and our own script averages over energy, so counts and shares are approximate.", "A shell's centre is the mean energy of the middle 80% of its filled states, over all its element's atoms, and its marks are the means around their 10% and 90% points. Its count includes its share of the bonds, so a formally empty shell has one too.", "Energies are from the Fermi level, and states are counted down to −17 eV. A shell may have gaps between its marks, so its centre is a mean and needn't be a level. Weight in a distant band can pull a mark far out, and the centre too.", "Densities of states are of both spins, and are converged to about 5%, except beside narrow peaks and in dips. Those at the Fermi level are averaged over about 0.1 eV, so beside a steep edge they take in its tail.", "The rest of the states lies in shells that aren't named, such as most elements' outer s, or in no orbital, as between the atoms. Most metals' empty p shells aren't projected on, so their neighbours' counts and shares take in part of that weight.", "These states are calculated without spin–orbit coupling, which would split Sb 5p."], "structure": {"cell": {"a": 5.213, "b": 7.368, "c": 7.358}, "sites": [["Nb", "4a", 0, 0, 0], ["Nb", "4b", 0.25, 0.1238, 0.3758], ["Mo", "4b", 0.25, 0.3748, 0.1248], ["Sb", "4b", 0.25, 0.2483, 0.7497]], "relaxed_in": "r²SCAN", "starting_structure": "a guess, made by putting other elements into another crystal's structure, and relaxing or resizing it with learned potentials"}, "values": {"filled_shells": {"Nb 4d": {"electrons_per_atom": 4.4, "centre_eV": -2.47, "lower_mark_eV": -5.4, "upper_mark_eV": -0.8}, "Mo 4d": {"electrons_per_atom": 5.4, "centre_eV": -2.43, "lower_mark_eV": -5.0, "upper_mark_eV": -0.8}, "Sb 5s": {"electrons_per_atom": 1.3, "centre_eV": -11.12, "lower_mark_eV": -11.6, "upper_mark_eV": -8.7}, "Sb 5p": {"electrons_per_atom": 3.3, "centre_eV": -4.76, "lower_mark_eV": -6.1, "upper_mark_eV": -2.1}}, "states_at_the_fermi_level_per_eV_per_atom": 0.49, "mean_states_per_eV_per_atom_in_ranges_from_the_fermi_level": {"−1.5 to 0 eV": 0.82, "−0.3 to 0 eV": 0.43, "0 to 0.3 eV": 0.53, "0 to 1.5 eV": 0.63}, "shares_at_the_fermi_level_percent": {"Nb 4d": 57, "Mo 4d": 34, "Sb 5p": 4, "the rest": 5}, "states_at_the_fermi_level_per_eV_per_atom_of_its_element": {"Nb 4d": 0.55, "Mo 4d": 0.67, "Sb 5s": 0.009, "Sb 5p": 0.083}}, "ground_state": {"method": "r²SCAN", "program": "our DFT code", "energy_above_hull_meV_per_atom": 14, "magnetic_order": "none"}, "notes_on_the_results": {"notes": ["Within 1.5 eV of the Fermi level the density of states, per eV and atom and averaged over about 0.1 eV, is highest (1.44) at −1.05 eV. It stays above half of that from −1.83 to −0.78 eV, which reaches beyond those 1.5 eV. Within 1.5 eV of the Fermi level it is lowest (0.27) at −0.55 eV."]}, "run_times": {"this_property": ["Our DFT code, r²SCAN single point with density of states (8 atoms, 7×7×7 k-mesh, 13×13×13 k-mesh for the density of states): 36 s on 16 vCPUs (AMD EPYC)."]}}